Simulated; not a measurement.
{"formula": "V2Te9", "space_group": "C2/c", "property": "a calculation that gave no result", "of": {"calculation": "the phonons' Boltzmann equation", "settings": {"functional": "r2SCAN", "temperature": 300, "grain": 100}}, "method": {"name": "the phonons' Boltzmann equation, for the crystal as relaxed in r²SCAN+rVV10", "program": "dft"}, "notes": ["The remaining notes are on the crystal's structure and ground state.", "Without a U, the gap in r²SCAN+rVV10 of a compound with moments on an open d shell can be several times too narrow.", "r²SCAN+rVV10 can choose the wrong magnetic order, or give one to a crystal that really has none."], "structure": {"cell": {"a": 11.591, "b": 13.479, "c": 8.926, "beta": 93.46}, "sites": [["V", "8f", 0.1244, 0.2348, 0.4126], ["Te", "4e", 0, 0.086, 0.25], ["Te", "8f", 0.0648, 0.1515, 0.9484], ["Te", "8f", 0.1009, 0.3202, 0.1185], ["Te", "8f", 0.1637, 0.3362, 0.684], ["Te", "8f", 0.2469, 0.4163, 0.4386]], "relaxed_in": "r²SCAN+rVV10", "starting_structure": "a guess, made by putting other elements into another crystal's structure, and relaxing or resizing it with learned potentials"}, "ground_state": {"method": "r²SCAN+rVV10", "program": "dft", "energy_above_hull_meV_per_atom": 89, "magnetic_order": "antiferromagnetic"}, "notes_on_the_results": {"notes": ["The conductivity isn't settled, since the calculation of too many of the first displaced supercells failed."]}, "run_times": {"this_calculation": ["Drawing of randomly displaced supercells: 3 s on 4 vCPUs (AMD EPYC).", "r²SCAN+rVV10 single point, out of memory, 2 runs (220 atoms, 2×2×2 k-mesh, spin-polarised): 8 to 12 s each on 16 vCPUs (AMD EPYC).", "r²SCAN+rVV10 single point, 2 runs (132 atoms, 2×2×2 k-mesh, spin-polarised): 4.2 min each on 16 vCPUs (AMD EPYC).", "Together these used 2.3 vCPU-hours."]}}